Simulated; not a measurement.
{"formula": "Ba2ScGaO5", "space_group": "Imma", "property": "infrared spectrum", "method": {"name": "r²SCAN, from the harmonic vibrations at Γ and the Born charges", "program": "dft", "known_error": "In our tests of r²SCAN on 200 measured infrared and Raman lines of 41 crystals, half of the frequencies were within 1.6% and nine in ten within 7%, soft ones worst, but no intensity was compared with a measurement."}, "notes": ["By symmetry, the optical modes are 6Ag + 4B1g + 4B2g + 7B3g, seen in Raman spectra alone; 10B1u + 8B2u + 7B3u, seen in infrared spectra alone; and 5Au, seen in neither.", "Only a few kinds of bond are examined in naming a mode's motion, so it may also stretch others.", "The lines are at their harmonic, transverse frequencies. Stability away from Γ wasn't calculated. Intensities are areas, averaged over directions and for a mole of the formula as it's written. A relative one has the largest as 100, and is null where symmetry forbids the line. Brackets give the direction of the field that is absorbed. Only the main shares of the kinetic energy are given.", "The remaining notes are on the crystal's structure and ground state.", "The gap in r²SCAN is typically 20 to 30% too narrow, by our tests."], "caution": "Some of these results are doubtful; see the notes after them.", "structure": {"cell": {"a": 5.903, "b": 15.39, "c": 6.053}, "sites": [["Ba", "8h", 0, 0.1185, 0.5038], ["Sc", "4a", 0, 0, 0], ["Ga", "4e", 0, 0.25, 0.0629], ["O", "4c", 0.25, 0.25, 0.25], ["O", "8g", 0.25, 0.0099, 0.25], ["O", "8h", 0, 0.1426, 0.9369]], "relaxed_in": "r²SCAN", "starting_structure": "a guess, made by putting other elements into another crystal's structure, and relaxing or resizing it with learned potentials"}, "values": {"infrared_active_lines": 25, "strongest_line_cm-1": 267, "its_intensity_km_per_mol": 1309, "total_intensity_km_per_mol": 7562, "highest_polar_longitudinal_frequency_cm-1": 817, "lines": [{"frequency_cm-1": 78, "symmetry": "B3u (∥ a)", "relative_intensity": 0, "raman_active": false, "kinetic_energy": "O 97%"}, {"frequency_cm-1": 83, "symmetry": "B1g", "relative_intensity": null, "raman_active": true, "kinetic_energy": "Ba 98%"}, {"frequency_cm-1": 91, "symmetry": "Au", "relative_intensity": null, "raman_active": false, "kinetic_energy": "Ba 95%"}, {"frequency_cm-1": 95, "symmetry": "B3g", "relative_intensity": null, "raman_active": true, "kinetic_energy": "Ba 97%"}, {"frequency_cm-1": 98, "symmetry": "B1u (∥ c)", "relative_intensity": 0, "raman_active": false, "kinetic_energy": "Ba 93%"}, {"frequency_cm-1": 104, "symmetry": "B2g", "relative_intensity": null, "raman_active": true, "kinetic_energy": "Ba 98%"}, {"frequency_cm-1": 105, "symmetry": "B2u (∥ b)", "relative_intensity": 1, "raman_active": false, "kinetic_energy": "Ba 92%"}, {"frequency_cm-1": 116, "symmetry": "B3u (∥ a)", "relative_intensity": 20, "raman_active": false, "kinetic_energy": "Ga 40%, Ba 30%, O 29%"}, {"frequency_cm-1": 116, "symmetry": "Ag", "relative_intensity": null, "raman_active": true, "kinetic_energy": "Ba 95%"}, {"frequency_cm-1": 121, "symmetry": "B3g", "relative_intensity": null, "raman_active": true, "kinetic_energy": "Ba 100%"}, {"frequency_cm-1": 144, "symmetry": "B2u (∥ b)", "relative_intensity": 18, "raman_active": false, "kinetic_energy": "Ba 39%, O 28%, Ga 28%"}, {"frequency_cm-1": 147, "symmetry": "Ag", "relative_intensity": null, "raman_active": true, "kinetic_energy": "Ba 96%"}, {"frequency_cm-1": 147, "symmetry": "B1u (∥ c)", "relative_intensity": 12, "raman_active": false, "kinetic_energy": "Ga 51%, Ba 27%, O 19%"}, {"frequency_cm-1": 151, "symmetry": "Au", "relative_intensity": null, "raman_active": false, "kinetic_energy": "O 98%"}, {"frequency_cm-1": 186, "symmetry": "B1u (∥ c)", "relative_intensity": 13, "raman_active": false, "kinetic_energy": "Sc 44%, O 35%, Ba 19%"}, {"frequency_cm-1": 190, "symmetry": "B3g", "relative_intensity": null, "raman_active": true, "kinetic_energy": "Ga 54%, O 44%"}, {"frequency_cm-1": 190, "symmetry": "B3u (∥ a)", "relative_intensity": 21, "raman_active": false, "kinetic_energy": "O 44%, Sc 33%"}, {"frequency_cm-1": 193, "symmetry": "B1g", "relative_intensity": null, "raman_active": true, "kinetic_energy": "O 98%"}, {"frequency_cm-1": 195, "symmetry": "B2u (∥ b)", "relative_intensity": 15, "raman_active": false, "kinetic_energy": "Sc 64%, O 29%"}, {"frequency_cm-1": 202, "symmetry": "B2g", "relative_intensity": null, "raman_active": true, "kinetic_energy": "O 83%, Ga 16%"}, {"frequency_cm-1": 220, "symmetry": "B1g", "relative_intensity": null, "raman_active": true, "kinetic_energy": "O 100%"}, {"frequency_cm-1": 226, "symmetry": "B1u (∥ c)", "relative_intensity": 3, "raman_active": false, "kinetic_energy": "Sc 87%"}, {"frequency_cm-1": 226, "symmetry": "B2u (∥ b)", "relative_intensity": 5, "raman_active": false, "kinetic_energy": "O 87%"}, {"frequency_cm-1": 247, "symmetry": "Ag", "relative_intensity": null, "raman_active": true, "kinetic_energy": "Ga 55%, O 38%"}, {"frequency_cm-1": 259, "symmetry": "B3u (∥ a)", "relative_intensity": 31, "raman_active": false, "kinetic_energy": "O 70%, Ga 22%"}, {"frequency_cm-1": 267, "symmetry": "B1u (∥ c)", "relative_intensity": 100, "raman_active": false, "kinetic_energy": "O 57%, Sc 43%"}, {"frequency_cm-1": 274, "symmetry": "B3g", "relative_intensity": null, "raman_active": true, "kinetic_energy": "O 72%, Ga 27%"}, {"frequency_cm-1": 275, "symmetry": "Au", "relative_intensity": null, "raman_active": false, "kinetic_energy": "O 96%"}, {"frequency_cm-1": 275, "symmetry": "B3u (∥ a)", "relative_intensity": 89, "raman_active": false, "kinetic_energy": "O 51%, Sc 49%"}, {"frequency_cm-1": 281, "symmetry": "B2u (∥ b)", "relative_intensity": 60, "raman_active": false, "kinetic_energy": "O 69%, Ga 28%"}, {"frequency_cm-1": 282, "symmetry": "Au", "relative_intensity": null, "raman_active": false, "kinetic_energy": "O 94%"}, {"frequency_cm-1": 288, "symmetry": "B1u (∥ c)", "relative_intensity": 29, "raman_active": false, "kinetic_energy": "O 74%"}, {"frequency_cm-1": 298, "symmetry": "Ag", "relative_intensity": null, "raman_active": true, "kinetic_energy": "O 75%, Ga 24%"}, {"frequency_cm-1": 299, "symmetry": "B1u (∥ c)", "relative_intensity": 10, "raman_active": false, "kinetic_energy": "O 92%"}, {"frequency_cm-1": 301, "symmetry": "B2g", "relative_intensity": null, "raman_active": true, "kinetic_energy": "O 52%, Ga 47%"}, {"frequency_cm-1": 341, "symmetry": "B2g", "relative_intensity": null, "raman_active": true, "kinetic_energy": "O 63%, Ga 36%"}, {"frequency_cm-1": 347, "symmetry": "Ag", "relative_intensity": null, "raman_active": true, "kinetic_energy": "O 86%"}, {"frequency_cm-1": 358, "symmetry": "B2u (∥ b)", "relative_intensity": 5, "raman_active": false, "kinetic_energy": "Sc 83%"}, {"frequency_cm-1": 369, "symmetry": "Au", "relative_intensity": null, "raman_active": false, "kinetic_energy": "Sc 83%"}, {"frequency_cm-1": 406, "symmetry": "B3u (∥ a)", "relative_intensity": 12, "raman_active": false, "kinetic_energy": "O 100%"}, {"frequency_cm-1": 414, "symmetry": "B1g", "relative_intensity": null, "raman_active": true, "kinetic_energy": "O 100%"}, {"frequency_cm-1": 421, "symmetry": "B2u (∥ b)", "relative_intensity": 18, "raman_active": false, "kinetic_energy": "O 77%, Sc 21%"}, {"frequency_cm-1": 431, "symmetry": "B1u (∥ c)", "relative_intensity": 14, "raman_active": false, "kinetic_energy": "O 100%"}, {"frequency_cm-1": 431, "symmetry": "B3g", "relative_intensity": null, "raman_active": true, "kinetic_energy": "O 100%"}, {"frequency_cm-1": 587, "symmetry": "B3g", "relative_intensity": null, "raman_active": true, "kinetic_energy": "O 93%"}, {"frequency_cm-1": 602, "symmetry": "B1u (∥ c)", "relative_intensity": 21, "raman_active": false, "kinetic_energy": "O 93%", "motion": "stretches Ga–O"}, {"frequency_cm-1": 659, "symmetry": "B2u (∥ b)", "relative_intensity": 47, "raman_active": false, "kinetic_energy": "O 80%, Ga 20%", "motion": "stretches Ga–O"}, {"frequency_cm-1": 683, "symmetry": "Ag", "relative_intensity": null, "raman_active": true, "kinetic_energy": "O 97%", "motion": "stretches Ga–O"}, {"frequency_cm-1": 694, "symmetry": "B3g", "relative_intensity": null, "raman_active": true, "kinetic_energy": "O 89%", "motion": "stretches Ga–O"}, {"frequency_cm-1": 701, "symmetry": "B3u (∥ a)", "relative_intensity": 28, "raman_active": false, "kinetic_energy": "O 92%", "motion": "stretches Ga–O"}, {"frequency_cm-1": 811, "symmetry": "B1u (∥ c)", "relative_intensity": 5, "raman_active": false, "kinetic_energy": "O 97%", "motion": "stretches Ga–O"}]}, "ground_state": {"method": "r²SCAN", "program": "dft", "energy_above_hull_meV_per_atom": 11, "magnetic_order": "none"}, "notes_on_the_results": {"notes": ["The second strongest line, at 275 cm⁻¹, is 89% as strong as the strongest, so a small error could make them change places.", "The Born charges, as means over directions and each element's atoms, are 2.66 for Ba, 4.09 for Sc, 2.78 for Ga and −2.44 for O. A line's dipole needn't follow from the mean Born charges, since their principal values run from −3.69 to −1.74 for O.", "The remaining notes are on the crystal's structure and ground state.", "The crystal lies 11 meV per atom above another structure of this formula, one from our own calculations in space group Cmcm."]}, "run_times": {"this_property": ["r²SCAN DFPT Γ-point phonons, permittivity and Born charges with their ground state (18 atoms, 32 k-points, further k-points of its own for the field's response): 33 s on 16 vCPUs (AMD EPYC)."]}}